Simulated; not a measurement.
{"property": "energy of slip along a plane", "host": "W", "host_structure": "bcc", "slip": "slip by 1/2[1 -1 1] on (1 1 0)", "condition": "−2% of biaxial strain", "series": ["The slip by 1/2[1 -1 1] on (1 1 0) in bcc W, by biaxial strain"], "definition": "It's the generalised stacking-fault energy: the excess over the perfect crystal, for each unit of area, as the crystal above a plane slips on that below. Its highest value is the unstable fault energy, and isn't a dislocation's Peierls barrier. On the straight path the atoms and the cell relax only along the normal. Its second half mirrors its first. No atom relaxes along the vector, and the plane keeps its smallest cell, so a lower route may exist. The strain lies in the fault's plane, and the crystal is free along the normal.", "method": "r²SCAN, with plane waves and PAW, in a leaning periodic cell of 10 atoms with no vacuum, and one slip plane in its 23 Å. The learned potential PET-MAD mapped 121 shifts, up to 1.0 Å to either side of the straight path, in the unstrained neutral crystal. It found no route over 4% lower, and r²SCAN's top fell by under 2% when it was shaken and freed sideways. The plane waves faded out smoothly about a cutoff of 330 eV, with Gaussian smearing of 0.2 eV, and energies are taken to zero width. It was relaxed on 17×17×2 (generalised) k-points, and its energy is on 32×32×4 (generalised). The DFT code's search for lower electronic states ran on each final structure, and included magnetic ones. PBEsol, RPBE and LDA repeated the highest points as single points on r²SCAN's structures, at 330, 330 and 330 eV. The structures were scaled by 0.995 for PBEsol, 1.009 for RPBE and 0.989 for LDA, which brings the pure host to that functional's own volume. There is no spin–orbit coupling, and no vibration or temperature. Neighbours are listed out to 3.35 Å, or to 1.22 times the nearest one's distance if that is more.", "known_errors": "The energy of slip hasn't been checked against measurements. Cells half as long again moved six curves' tops by 0.3% on average. A search on a wider grid, with about four times the points, found no lower unbroken path for any of 20 curves drawn at random. The effect of strain or of carriers hasn't been checked against measurements.", "geometry_r2SCAN": {"vector_in_the_printed_cells_ang": [0.896, -2.536, 0.0], "its_length_ang": 2.69, "gap_between_the_atomic_planes_ang": 2.277}, "straight_path": {"highest_energy_mJ_per_m2": {"r2SCAN": 1880, "PBEsol": 1751, "RPBE": 1647, "LDA": 1741}, "agreement": "The methods agree on the sign. They span 233, or 13% of their mean size.", "its_share_of_the_vector": 0.5, "steepest_slope_r2SCAN_GPa": 22.43, "curve_r2SCAN": {"share_of_the_vector": [0.1, 0.2, 0.3, 0.4, 0.5], "energy_mJ_per_m2": [261, 829, 1377, 1749, 1880], "restoring_stress_GPa": [17.72, 22.18, 17.5, 9.62, 0.0], "expansion_along_the_normal_ang": [0.03, 0.09, 0.15, 0.18, 0.19], "shortest_distance_across_the_plane_ang": ["W–W 2.71", "W–W 2.72", "W–W 2.74", "W–W 2.77", "W–W 2.81"]}, "at_the_highest_point_r2SCAN": {"on_the_coarser_mesh_mJ_per_m2": 1876, "nearest_inequivalent_atoms": [{"element": "W", "height_ang": -3.52, "neighbours_ang": "4 W at 2.689, 2 W at 2.752, 2 W at 2.763, 2 W at 3.106, 2 W at 3.160, 2 W at 3.169", "bader_charge_e": 0.0}, {"element": "W", "height_ang": -1.23, "neighbours_ang": "4 W at 2.689, 2 W at 2.763, 2 W at 2.807, 2 W at 3.106, 2 W at 3.169", "bader_charge_e": 0.0}], "cell_ang": [[2.689, 0.0, 0.0], [-0.896, 2.536, 0.0], [0.448, -1.268, 22.959]], "atoms_ang": ["W 0.896 1.268 1.044", "W 0.000 0.000 3.323", "W 0.896 1.268 5.596", "W 0.000 0.000 7.868", "W 0.896 1.268 10.153", "W -0.448 1.268 12.618", "W 1.345 0.000 14.903", "W -0.448 1.268 17.175", "W 1.345 0.000 19.447", "W -0.448 1.268 21.727"]}}, "perfect_crystal_r2SCAN": {"space_group": "Im-3m (229)", "unstrained_cell_to_which_the_indices_refer": {"a_ang": 3.169, "b_ang": 3.169, "c_ang": 3.169, "alpha": 90.0, "beta": 90.0, "gamma": 90.0}, "bulk_modulus_at_fixed_shape_and_sites_GPa": 319, "stress_xx_yy_zz_GPa_tension_positive": [-12.5, -12.8, 0.0], "atoms": [{"element": "W", "neighbours_ang": "4 W at 2.689, 4 W at 2.756, 2 W at 3.106, 4 W at 3.163", "bader_charge_e": 0.0}]}, "run_times": ["r²SCAN relaxation of the perfect crystal, in the DFT code (1 atoms): 11 s on 8 vCPUs (AMD EPYC).", "a search of paths of slip on the learned potential PET-MAD (6 atoms): 26 s on 16 vCPUs (AMD EPYC).", "r²SCAN single points of the perfect crystal, in the DFT code (10 atoms): 67 s on 8 vCPUs (AMD EPYC).", "r²SCAN relaxations and single points along a slip, in the DFT code (10 atoms): 581 s on 16 vCPUs (AMD EPYC).", "r²SCAN relaxations and single points along a slip, in the DFT code, in which at least one calculation stopped for want of memory (10 atoms): 287 s on 16 vCPUs (AMD EPYC).", "PBEsol search for the perfect crystal's volume, in the DFT code (1 atoms): 5 s on 8 vCPUs (AMD EPYC).", "PBEsol single points on r²SCAN's structures, in the DFT code (10 atoms): 74 s on 16 vCPUs (AMD EPYC).", "RPBE search for the perfect crystal's volume, in the DFT code (1 atoms): 5 s on 8 vCPUs (AMD EPYC).", "RPBE single points on r²SCAN's structures, in the DFT code (10 atoms): 62 s on 16 vCPUs (AMD EPYC).", "LDA search for the perfect crystal's volume, in the DFT code (1 atoms): 5 s on 8 vCPUs (AMD EPYC).", "LDA single points on r²SCAN's structures, in the DFT code (10 atoms): 61 s on 16 vCPUs (AMD EPYC)."]}